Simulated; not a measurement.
{"material": "P-6m2 MoP(10-10) on Aea2 Si₂CN₄(100)", "family": "metals on semiconductors and insulators", "design": {"substrate": "Si2CN4", "film": "MoP", "fit": 1}, "method": "One abrupt interface between two stoichiometric slabs in vacuum, at 0 K, with the film strained to the substrate. Indices are on the axes of each space group's standard setting. Each crystal was relaxed beforehand in r²SCAN+rVV10 in VASP. The learned potential PET-MAD ranked its faces and endings, and with D3 chose the arrangement, and but for magnetic metals and some other magnets set the film's thinning and inner displacements and each slab's far face, which DFT holds as they are. r²SCAN+rVV10 in our DFT code (PAW, 480 eV, dipole correction) relaxed up to 6 Å on each side of the interface, and the same atoms of each slab alone, for up to three pairs of endings. The values are those of the pair with the highest work of separation less the cost of its two cuts, which is the potential's less what the bare slabs gain in DFT. Band edges are those of the unstrained bulk crystals in HSE06, plus any spin–orbit shift from r²SCAN in VASP, lined up by the atoms' potentials in each slab's middle, and followed to the interface along any field there.", "check_against_measurements": {"summary": "The barriers were compared with published measurements on 249 pairs, whatever face was measured and with a pair's two barriers related by its measured gap, and were 0.45 eV off for electrons and 0.53 for holes (root mean square), with the largest misses on wide gaps. Their differences between two substrates under one metal beat predicting none, though for electrons only narrowly without the gaps of over 5 eV, but those between two metals on one substrate didn't: they were 0.44 eV off against 0.38, though 70% of those measured at 0.2 eV or more had the right sign. The works were compared with those of 62 pairs, mostly from liquid drops on ceramics or glass and then raised by 28% (the median by which the solid metals' calculated surface energies exceed their liquids' measured surface tensions), and were 0.76 J/m² too high on average, most of all on nitrides, SiC and diamond, and their differences were worse than predicting none (1.04 against 0.54 J/m²). The dipole is unchecked. Where two metals' barriers were calculated to differ by 0.65 eV or more, the measured difference was typically a third of that, so a ranking of metals is the calculation's, and may not hold in real contacts. The 25 electron barriers that were calculated at 0.6 eV or less, with 1.5 eV or more for holes, were 0.5 eV too low on average. About a fifth of the library was added after this comparison: most of its magnets, ordered alloys and semimetals, every crystal of over 24 atoms, and those with Pr, Nd or a noble gas. Eleven electron barriers with those metals, seven of them Cr's, were then 0.77 eV off, or 0.43 without Cr on BN, which was 2.2 eV too low. Three more were stopped unfinished.", "properties": {"electron barrier": {"bar": "missed, with an error in a change of substrate of 0.63 eV, against a bar of 0.40 and 1.31 for predicting no change", "least_change_taken_as_resolved": "0.65 eV"}, "hole barrier": {"bar": "missed, with an error in a change of substrate of 0.80 eV, against a bar of 0.40 and 1.71 for predicting no change", "least_change_taken_as_resolved": "0.8 eV"}}, "failed": {"a barrier's change between two metals on one substrate": "an error of 0.44 eV, against a bar of 0.40 and 0.38 for predicting no change", "work of separation": "an error in a change of 1.04 J/m², against a bar of 0.45 and 0.54 for predicting no change"}}, "known_limit": "Against measurements of liquid metals on crystals with a gap, this method's works of separation did worse than predicting no change. They are those of ideal, clean faces, and can be many times the measured ones, above all on diamond, SiC and nitrides. Our DFT code often warns that a k-mesh, which is shifted off Γ, lacks the crystal's symmetry. For 107 bulk crystals with that warning, the HSE06 gaps were within 0.1 eV of VASP's. Its effect on the slabs is untested.", "warnings": ["Nothing tests how far the two crystals would react in time, or whether this interface could be grown. Other faces, endings or oxygen contents can give very different values."], "substrate": {"formula": "Si2CN4", "space_group": "Aea2", "lattice_lengths_A": [5.447, 13.937, 4.835], "face": "(100)", "cells_in_the_ending": 1, "outer_planes_before_relaxing": "SiN, CN₂ at 0.7 Å, SiN at 1.3 Å, SiN at 2.8 Å", "on_the_relaxed_bare_face": "each element's outermost atom lies at a depth of 0.0 Å for N, 0.4 Å for C and 0.5 Å for Si", "hse06_gap_eV": 5.77, "r2scan_rvv10_gap_without_spin_orbit_coupling_eV": 4.9, "spin_orbit_coupling_included": false, "bare_ionisation_energy_eV": 7.69, "bare_electron_affinity_eV": 1.92}, "film": {"formula": "MoP", "space_group": "P-6m2", "lattice_lengths_A": [3.229, 3.229, 3.18], "face": "(10-10)", "cells_in_the_ending": 1, "outer_planes_before_relaxing": "P, Mo at 0.9 Å, P at 2.8 Å", "on_the_relaxed_bare_face": "each element's outermost atom lies at a depth of 0.0 Å for P and 1.1 Å for Mo", "note": "The lattice lengths are the unstrained crystal's, and the bare levels the strained film's.", "bare_work_function_eV": 5.41}, "fit": "10 cells of MoP(10-10) on 3 of Si₂CN₄(100), with [1-21-1] along [01-3], in 101.1 Å² and 247 atoms; the film is strained by +0.9% and −2.4% in the plane and +0.6% along its normal", "values": {"electron_barrier_eV": 3.26, "hole_barrier_eV": 2.51, "work_of_separation_J_per_m2": 1.06, "shortest_distance_across_A": 1.69, "interface_dipole_eV": 0.23}, "standard_errors": {}, "definitions": {"electron_barrier_eV": "The substrate's conduction edge less the Fermi level.", "hole_barrier_eV": "The Fermi level less the substrate's valence edge.", "work_of_separation_J_per_m2": "The energy to part the interface into two relaxed slabs, with the film still strained.", "shortest_distance_across_A": "The shortest distance between an atom of the substrate and one of the film.", "interface_dipole_eV": "How far joining raises the film's levels against the substrate's, from where a common vacuum level puts them."}, "search": ["the learned potential PET-MAD, with D3's dispersion, relaxed 32 placings, and has a work of separation of 1.38 J/m² for this one", "Si₂CN₄ ends, before relaxing and in one cell of its face, in SiN, CN₂ at 0.7 Å, SiN at 1.3 Å, SiN at 2.8 Å", "MoP ends, before relaxing and in one cell of its face, in P, Mo at 0.9 Å, P at 2.8 Å"], "other_endings": [], "bonding": "shortest distance across 1.69 Å (P–N, the film's atom first); contacts within 1.17 times their covalent radii and 0.7 Å of both atoms' shortest: P–N 3.0 per nm² at 1.69–1.82 Å, P–Si 2.0 per nm² at 2.22–2.23 Å, Mo–Si 1.0 per nm² at 2.67 Å", "structure": {"cell_A": [[7.253, 6.968, 0.0], [-7.253, 6.968, 0.0], [0.0, 0.0, 44.8]], "symbols": "N Si N C N Si N N Si N C N Si N N Si N C N Si N N Si N C N Si N N Si N C N Si N N Si N C N Si N N Si N C N Si N N Si N C N Si N N Si N C N Si N N Si N C N Si N N Si N C N Si N N Si N C N Si N N Si N C N Si N N Si N C N Si N N Si N C N Si N N Si N C N Si N N Si N C N Si N N Si N C N Si N N Si N C N Si N N Si N C N Si N N Si N C N Si N Mo P Mo P Mo P Mo P Mo P Mo P Mo P Mo P Mo P Mo P Mo P Mo P Mo P Mo P Mo P Mo P Mo P Mo P Mo P Mo P Mo P Mo P Mo P Mo P Mo P Mo P Mo P Mo P Mo P Mo P Mo P Mo P Mo P Mo P Mo P Mo P Mo P Mo P Mo P Mo P Mo P Mo P Mo P Mo P Mo P Mo P Mo P Mo P Mo P Mo P", "substrate_atoms": 147, "positions_from_the_learned_potential_A": [[1.68, 9.65, 6.74], [0.19, 9.3, 7.23], [-0.53, 7.8, 7.16], [-0.29, 6.6, 7.19], [-4.99, 5.42, 7.22], [2.4, 10.76, 7.75], [-0.75, 10.46, 8.03], [1.68, 10.71, 9.37], [0.0, 11.07, 9.49], [-0.27, 12.73, 9.67], [2.2, 6.93, 9.97], [2.19, 8.1, 10.26], [2.42, 9.76, 10.6], [-0.75, 10.16, 10.76], [1.68, 10.14, 12.11], [0.01, 9.78, 12.26], [-0.27, 8.16, 12.65], [-0.24, 6.97, 12.79], [-5.11, 5.77, 12.93], [2.42, 11.12, 13.31], [-0.74, 10.77, 13.47], [1.68, 10.77, 14.83], [0.01, 11.12, 14.98], [-0.27, 12.74, 15.37], [2.18, 6.97, 15.51], [2.14, 8.16, 15.65], [2.42, 9.78, 16.04], [-0.74, 10.14, 16.19], [1.68, 10.14, 17.55], [0.01, 9.78, 17.71], [-0.27, 8.16, 18.09], [-0.24, 6.97, 18.23], [-5.11, 5.77, 18.37], [2.42, 11.12, 18.76], [-0.74, 10.77, 18.91], [1.68, 10.75, 20.27], [-0.0, 11.06, 20.44], [-0.29, 12.65, 20.96], [2.19, 6.9, 20.91], [2.19, 8.11, 20.9], [2.42, 9.7, 21.39], [-0.75, 10.02, 21.6], [1.65, 10.0, 22.92], [0.04, 9.45, 23.02], [-0.09, 7.75, 23.04], [-0.24, 6.58, 23.27], [-4.38, 5.54, 23.31], [2.62, 10.94, 23.98], [-0.77, 10.12, 24.37], [-3.15, 9.65, 6.74], [-4.64, 9.3, 7.23], [-5.37, 7.8, 7.16], [-5.12, 6.6, 7.19], [4.68, 5.42, 7.22], [-2.44, 10.76, 7.75], [1.66, 3.5, 8.03], [-3.16, 10.71, 9.37], [2.42, 4.1, 9.49], [2.15, 5.76, 9.67], [-2.63, 6.93, 9.97], [-2.65, 8.1, 10.26], [-2.41, 9.76, 10.6], [1.67, 3.19, 10.76], [-3.15, 10.14, 12.11], [2.42, 2.82, 12.26], [-5.11, 8.16, 12.65], [-5.08, 6.97, 12.79], [4.56, 5.77, 12.93], [-2.41, 11.12, 13.31], [1.68, 3.8, 13.47], [-3.15, 10.77, 14.83], [2.42, 4.15, 14.98], [2.14, 5.77, 15.37], [-2.66, 6.97, 15.51], [-2.69, 8.16, 15.65], [-2.41, 9.78, 16.04], [1.68, 3.17, 16.19], [-3.15, 10.14, 17.55], [2.42, 2.82, 17.71], [-5.11, 8.16, 18.09], [-5.08, 6.97, 18.23], [4.56, 5.77, 18.37], [-2.41, 11.12, 18.76], [1.68, 3.8, 18.91], [-3.15, 10.76, 20.28], [2.42, 4.11, 20.44], [2.13, 5.7, 20.94], [-2.65, 6.92, 20.89], [-2.74, 8.12, 20.99], [-2.43, 9.71, 21.44], [1.68, 3.06, 21.61], [-3.17, 10.01, 22.98], [2.44, 2.62, 23.1], [-5.03, 7.88, 23.26], [-4.7, 6.72, 23.31], [5.07, 5.49, 23.94], [-2.39, 10.76, 24.32], [1.69, 3.71, 24.28], [-0.73, 2.68, 6.74], [-2.22, 2.33, 7.23], [4.3, 7.8, 7.16], [4.55, 6.6, 7.19], [-0.15, 5.42, 7.22], [-0.02, 3.79, 7.75], [-3.17, 3.5, 8.03], [-0.74, 3.74, 9.37], [-2.42, 4.1, 9.49], [-2.69, 5.76, 9.67], [7.04, 6.93, 9.97], [-0.23, 1.13, 10.26], [0.0, 2.79, 10.6], [-3.16, 3.19, 10.76], [-0.74, 3.17, 12.11], [-2.41, 2.82, 12.26], [4.56, 8.16, 12.65], [4.59, 6.97, 12.79], [-0.27, 5.77, 12.93], [0.01, 4.15, 13.31], [-3.15, 3.8, 13.47], [-0.74, 3.8, 14.83], [-2.41, 4.15, 14.98], [-2.69, 5.77, 15.37], [7.01, 6.97, 15.51], [-0.27, 1.2, 15.65], [0.01, 2.82, 16.04], [-3.15, 3.17, 16.19], [-0.74, 3.17, 17.55], [-2.41, 2.82, 17.71], [4.56, 8.16, 18.09], [4.59, 6.97, 18.23], [-0.27, 5.77, 18.37], [0.01, 4.15, 18.76], [-3.15, 3.8, 18.91], [-0.72, 3.76, 20.28], [-2.4, 4.11, 20.43], [-2.64, 5.73, 20.81], [7.06, 6.87, 20.83], [-0.17, 1.1, 20.71], [0.04, 2.65, 21.35], [-3.16, 3.1, 21.62], [-0.72, 2.74, 22.91], [-2.39, 2.31, 22.95], [4.73, 7.58, 22.78], [4.88, 6.52, 23.32], [-0.45, 5.4, 23.44], [-0.05, 3.87, 24.04], [3.92, 9.73, 24.33], [1.5, 2.44, 38.06], [-6.47, 7.32, 37.33], [0.06, 1.74, 35.43], [6.59, 6.62, 34.49], [1.51, 2.44, 32.62], [-6.46, 7.31, 31.68], [0.06, 1.74, 29.82], [6.58, 6.63, 28.88], [5.86, 8.03, 27.04], [-6.47, 7.3, 26.04], [-2.85, 10.8, 38.06], [-3.57, 8.71, 37.33], [2.96, 3.14, 35.43], [-5.02, 8.01, 34.49], [-2.84, 10.8, 32.62], [-3.56, 8.71, 31.68], [2.97, 3.14, 29.81], [-5.01, 8.01, 28.91], [1.52, 2.38, 27.09], [-3.55, 8.61, 26.02], [0.05, 12.19, 38.06], [-0.67, 10.1, 37.33], [-1.39, 11.5, 35.43], [-2.12, 9.41, 34.49], [0.06, 12.19, 32.62], [-0.66, 10.1, 31.68], [-1.41, 11.5, 29.79], [-2.13, 9.42, 28.85], [-2.86, 10.77, 26.91], [-0.58, 10.05, 26.05], [-4.3, 6.62, 38.06], [2.23, 11.5, 37.33], [-5.74, 5.92, 35.43], [0.78, 10.8, 34.49], [-4.29, 6.62, 32.62], [2.24, 11.5, 31.68], [-5.75, 5.92, 29.83], [0.78, 10.8, 28.9], [0.05, 12.2, 27.09], [2.2, 11.47, 26.1], [-1.4, 8.01, 38.06], [-2.12, 5.92, 37.33], [-2.84, 7.32, 35.43], [-3.57, 5.23, 34.49], [-1.39, 8.01, 32.62], [-2.11, 5.92, 31.68], [-2.84, 7.32, 29.83], [-3.57, 5.23, 28.94], [-4.3, 6.6, 27.12], [-2.13, 5.93, 26.06], [1.5, 9.41, 38.06], [0.78, 7.32, 37.33], [0.06, 8.71, 35.43], [-0.67, 6.62, 34.49], [1.51, 9.41, 32.62], [0.79, 7.31, 31.68], [0.07, 8.71, 29.82], [-0.66, 6.62, 28.91], [-1.38, 7.99, 27.1], [0.78, 7.33, 26.03], [-2.85, 3.83, 38.06], [3.68, 8.71, 37.33], [2.96, 10.1, 35.43], [2.24, 8.01, 34.49], [-2.84, 3.83, 32.62], [3.69, 8.71, 31.68], [2.96, 10.09, 29.82], [2.26, 7.97, 28.85], [1.53, 9.38, 27.1], [3.73, 8.89, 25.89], [0.05, 5.23, 38.06], [-0.67, 3.13, 37.33], [-1.39, 4.53, 35.43], [-2.12, 2.44, 34.49], [0.06, 5.23, 32.62], [-0.66, 3.13, 31.68], [-1.39, 4.52, 29.83], [-2.12, 2.43, 28.89], [-2.81, 3.89, 27.13], [-0.67, 3.21, 26.09], [2.95, 6.62, 38.06], [2.23, 4.53, 37.33], [1.51, 5.92, 35.43], [0.78, 3.83, 34.49], [2.96, 6.62, 32.62], [2.24, 4.53, 31.68], [1.52, 5.91, 29.81], [0.8, 3.82, 28.88], [0.09, 5.25, 27.11], [2.17, 4.38, 25.87], [5.85, 8.01, 38.06], [5.13, 5.92, 37.33], [4.41, 7.32, 35.43], [3.69, 5.23, 34.49], [5.86, 8.01, 32.62], [5.14, 5.92, 31.68], [4.41, 7.3, 29.8], [3.66, 5.23, 28.79], [2.97, 6.62, 26.93], [5.16, 5.95, 26.19]], "relaxed_positions_A": [[1.68, 9.65, 6.74], [0.19, 9.3, 7.23], [-0.53, 7.8, 7.16], [-0.29, 6.6, 7.19], [-4.99, 5.42, 7.22], [2.4, 10.76, 7.75], [-0.75, 10.46, 8.03], [1.68, 10.71, 9.37], [0.0, 11.07, 9.49], [-0.27, 12.73, 9.67], [2.2, 6.93, 9.97], [2.19, 8.1, 10.26], [2.42, 9.76, 10.6], [-0.75, 10.16, 10.76], [1.68, 10.14, 12.11], [0.01, 9.78, 12.26], [-0.27, 8.16, 12.65], [-0.24, 6.97, 12.79], [-5.11, 5.77, 12.93], [2.42, 11.12, 13.31], [-0.74, 10.77, 13.47], [1.68, 10.77, 14.83], [0.01, 11.12, 14.98], [-0.27, 12.74, 15.37], [2.18, 6.97, 15.51], [2.14, 8.16, 15.65], [2.42, 9.78, 16.04], [-0.74, 10.14, 16.19], [1.68, 10.14, 17.55], [0.01, 9.78, 17.71], [-0.27, 8.16, 18.09], [-0.24, 6.97, 18.23], [-5.11, 5.77, 18.37], [2.42, 11.12, 18.76], [-0.74, 10.77, 18.91], [1.68, 10.76, 20.27], [-0.0, 11.06, 20.45], [-0.29, 12.66, 20.91], [2.18, 6.91, 20.87], [2.18, 8.11, 20.8], [2.43, 9.68, 21.37], [-0.75, 10.03, 21.6], [1.66, 9.92, 22.92], [0.03, 9.42, 23.01], [-0.2, 7.73, 22.93], [-0.23, 6.56, 23.21], [-4.4, 5.48, 23.25], [2.61, 10.9, 23.97], [-0.76, 10.14, 24.35], [-3.15, 9.65, 6.74], [-4.64, 9.3, 7.23], [-5.37, 7.8, 7.16], [-5.12, 6.6, 7.19], [4.68, 5.42, 7.22], [-2.44, 10.76, 7.75], [1.66, 3.5, 8.03], [-3.16, 10.71, 9.37], [2.42, 4.1, 9.49], [2.15, 5.76, 9.67], [-2.63, 6.93, 9.97], [-2.65, 8.1, 10.26], [-2.41, 9.76, 10.6], [1.67, 3.19, 10.76], [-3.15, 10.14, 12.11], [2.42, 2.82, 12.26], [-5.11, 8.16, 12.65], [-5.08, 6.97, 12.79], [4.56, 5.77, 12.93], [-2.41, 11.12, 13.31], [1.68, 3.8, 13.47], [-3.15, 10.77, 14.83], [2.42, 4.15, 14.98], [2.14, 5.77, 15.37], [-2.66, 6.97, 15.51], [-2.69, 8.16, 15.65], [-2.41, 9.78, 16.04], [1.68, 3.17, 16.19], [-3.15, 10.14, 17.55], [2.42, 2.82, 17.71], [-5.11, 8.16, 18.09], [-5.08, 6.97, 18.23], [4.56, 5.77, 18.37], [-2.41, 11.12, 18.76], [1.68, 3.8, 18.91], [-3.15, 10.77, 20.29], [2.42, 4.11, 20.45], [2.1, 5.71, 20.92], [-2.65, 6.93, 20.83], [-2.71, 8.13, 20.81], [-2.43, 9.68, 21.42], [1.69, 3.06, 21.62], [-3.16, 9.82, 22.98], [2.43, 2.52, 23.09], [-5.1, 7.8, 23.16], [-4.74, 6.65, 23.23], [4.97, 5.3, 23.33], [-2.38, 10.79, 24.21], [1.68, 3.52, 24.35], [-0.73, 2.68, 6.74], [-2.22, 2.33, 7.23], [4.3, 7.8, 7.16], [4.55, 6.6, 7.19], [-0.15, 5.42, 7.22], [-0.02, 3.79, 7.75], [-3.17, 3.5, 8.03], [-0.74, 3.74, 9.37], [-2.42, 4.1, 9.49], [-2.69, 5.76, 9.67], [7.04, 6.93, 9.97], [-0.23, 1.13, 10.26], [0.0, 2.79, 10.6], [-3.16, 3.19, 10.76], [-0.74, 3.17, 12.11], [-2.41, 2.82, 12.26], [4.56, 8.16, 12.65], [4.59, 6.97, 12.79], [-0.27, 5.77, 12.93], [0.01, 4.15, 13.31], [-3.15, 3.8, 13.47], [-0.74, 3.8, 14.83], [-2.41, 4.15, 14.98], [-2.69, 5.77, 15.37], [7.01, 6.97, 15.51], [-0.27, 1.2, 15.65], [0.01, 2.82, 16.04], [-3.15, 3.17, 16.19], [-0.74, 3.17, 17.55], [-2.41, 2.82, 17.71], [4.56, 8.16, 18.09], [4.59, 6.97, 18.23], [-0.27, 5.77, 18.37], [0.01, 4.15, 18.76], [-3.15, 3.8, 18.91], [-0.73, 3.77, 20.28], [-2.4, 4.11, 20.44], [-2.65, 5.73, 20.82], [7.07, 6.89, 20.79], [-0.15, 1.12, 20.66], [0.04, 2.65, 21.34], [-3.16, 3.09, 21.62], [-0.73, 2.72, 22.91], [-2.4, 2.29, 22.96], [4.62, 7.61, 22.75], [4.8, 6.45, 23.08], [-0.3, 5.37, 23.43], [-0.03, 3.82, 24.05], [3.96, 9.8, 24.35], [1.52, 2.46, 38.08], [-6.46, 7.34, 37.35], [0.07, 1.77, 35.45], [6.6, 6.64, 34.51], [1.53, 2.46, 32.64], [-6.45, 7.34, 31.7], [0.09, 1.77, 29.81], [6.58, 6.66, 28.91], [5.89, 8.07, 27.05], [-6.47, 7.33, 26.02], [-2.83, 10.82, 38.08], [-3.56, 8.73, 37.35], [2.97, 3.16, 35.45], [-5.0, 8.04, 34.51], [-2.82, 10.83, 32.64], [-3.55, 8.73, 31.7], [2.98, 3.17, 29.81], [-5.0, 8.05, 28.9], [1.55, 2.42, 27.05], [-3.5, 8.59, 26.0], [0.07, 12.22, 38.08], [-0.66, 10.13, 37.35], [-1.38, 11.52, 35.45], [-2.1, 9.43, 34.51], [0.08, 12.22, 32.64], [-0.65, 10.13, 31.7], [-1.39, 11.52, 29.81], [-2.11, 9.45, 28.85], [-2.84, 10.8, 26.84], [-0.57, 10.05, 26.03], [-4.28, 6.64, 38.08], [2.24, 11.52, 37.35], [-5.73, 5.95, 35.45], [0.8, 10.83, 34.51], [-4.27, 6.64, 32.64], [2.25, 11.52, 31.7], [-5.73, 5.95, 29.83], [0.79, 10.82, 28.92], [0.05, 12.24, 27.09], [2.15, 11.5, 26.06], [-1.38, 8.04, 38.08], [-2.11, 5.95, 37.35], [-2.83, 7.34, 35.45], [-3.55, 5.25, 34.51], [-1.37, 8.04, 32.64], [-2.1, 5.95, 31.7], [-2.82, 7.35, 29.84], [-3.55, 5.25, 28.94], [-4.3, 6.61, 27.11], [-2.1, 5.96, 26.06], [1.52, 9.43, 38.08], [0.79, 7.34, 37.35], [0.07, 8.74, 35.45], [-0.65, 6.64, 34.51], [1.53, 9.43, 32.64], [0.8, 7.34, 31.7], [0.08, 8.73, 29.84], [-0.63, 6.64, 28.93], [-1.36, 7.99, 27.09], [0.82, 7.38, 25.92], [-2.83, 3.86, 38.08], [3.69, 8.73, 37.35], [2.97, 10.13, 35.45], [2.25, 8.04, 34.51], [-2.82, 3.86, 32.64], [3.7, 8.73, 31.7], [2.97, 10.11, 29.83], [2.28, 7.99, 28.87], [1.55, 9.4, 27.09], [3.69, 8.88, 25.88], [0.07, 5.25, 38.08], [-0.66, 3.16, 37.35], [-1.38, 4.55, 35.45], [-2.1, 2.46, 34.51], [0.08, 5.25, 32.64], [-0.65, 3.16, 31.7], [-1.37, 4.55, 29.83], [-2.1, 2.45, 28.9], [-2.84, 3.91, 27.1], [-0.68, 3.26, 26.1], [2.97, 6.64, 38.08], [2.24, 4.55, 37.35], [1.52, 5.95, 35.45], [0.8, 3.86, 34.51], [2.98, 6.64, 32.64], [2.25, 4.55, 31.7], [1.54, 5.94, 29.82], [0.82, 3.86, 28.87], [0.15, 5.31, 27.08], [2.22, 4.45, 25.81], [5.87, 8.04, 38.08], [5.15, 5.95, 37.35], [4.42, 7.34, 35.45], [3.7, 5.25, 34.51], [5.88, 8.04, 32.64], [5.16, 5.95, 31.7], [4.42, 7.33, 29.82], [3.69, 5.25, 28.77], [2.99, 6.66, 26.92], [5.23, 6.0, 26.07]], "largest_force_eV_per_A": 0.213}, "run_times": ["structure search with the learned potential PET-MAD and D3 (247 atoms): 676 s on 16 vCPUs (AMD EPYC).", "r²SCAN+rVV10 potentials and edges of a bulk crystal in our DFT code (14 atoms): 5 s on 16 vCPUs (AMD EPYC).", "HSE06 band edges of a bulk crystal in our DFT code (14 atoms): 16 s on 16 vCPUs (AMD EPYC).", "r²SCAN+rVV10 relaxation of a slab in our DFT code, 3 runs (100 to 247 atoms): 66 to 1,531 s each on 16 vCPUs (AMD EPYC, Intel Xeon).", "r²SCAN+rVV10 single point of a slab in our DFT code (247 atoms): 336 s on 60 vCPUs (Intel Xeon).", "r²SCAN+rVV10 single point of a slab in our DFT code, 2 runs (100 to 147 atoms): 142 to 248 s each on 16 vCPUs (Intel Xeon)."]}